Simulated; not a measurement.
{"series": "Adsorption of HCl on hexagonal La₂O₃(0001), beyond DFT", "what_changes": "how the surface is ended", "about": "These values are gathered from the members' own records, and the series may have further members that aren't given here. A pair of members is compared in the methods that have both. The methods disagree on it if two put it in opposite orders, each by more than any stated margin, and it's otherwise too close to tell if one is within that margin. Signs are counted likewise. A percentage is null where the mean size is within the margin. Agreement between methods doesn't show that they're right.", "quantities": [{"quantity": "adsorption energy, in eV", "methods_and_checks": ["Plane-wave PAW DFT, with one adsorbate in a periodic slab's cell. A learned potential proposed the poses, r²SCAN+rVV10 relaxed the best, and the other functionals took its lowest structure, which they relaxed again on metals and left as it was elsewhere, so another form may be lower in them. Each value is for the lowest structure found in which the adsorbate stays whole, counted from the clean slab and the free adsorbate, and is negative for binding. A member that reacted in every start, or in effect in its lowest structure, is missing. Reactions weren't searched for and no barrier was calculated, so a member with no remark on a lower product may be only metastable too. Members can also differ in their cell, as each one's coverage shows, and unlike surfaces in their slab's thickness and in how fully they're ended. The methods beyond DFT are single points on r²SCAN+rVV10's structures. The RPA takes the whole slab and PBEsol's orbitals, and rSE adds renormalised single excitations. A CCSD(T)-corrected value is RPA+rSE's on the slab, or failing that r²SCAN+rVV10's, plus CCSD(T)'s difference from it on a capped cluster."], "members": [{"member": "bare hexagonal La₂O₃(0001)", "note": "0.8 per nm²; Cl bonded to the surface's La at 3.22 Å; the search also met a lower product of a reaction, at -1.96 eV in r²SCAN+rVV10; in r²SCAN+rVV10 its class is unchecked against measurements; in RPA+rSE its class is unchecked against measurements", "RPA+rSE": -0.26, "RPA": -0.2, "r²SCAN+rVV10": -0.27, "rev-vdW-DF2": -0.22, "RPBE-D3": -0.16, "HSE06-D3": -0.31, "ωB97M-V": -0.27}, {"member": "hydroxylated hexagonal La₂O₃(0001), with 10.0 OH per nm²", "note": "0.8 per nm²; no bond to the surface; counted from a metastable form of the clean slab; the search also met a lower product of a reaction, at -2.22 eV in r²SCAN+rVV10; in r²SCAN+rVV10 its class is unchecked against measurements; in RPA+rSE its class is unchecked against measurements; a value beyond DFT has a doubt", "RPA+rSE": -0.19, "RPA": -0.1, "r²SCAN+rVV10": -0.19, "rev-vdW-DF2": -0.16, "RPBE-D3": -0.19, "HSE06-D3": -0.22, "ωB97M-V": -0.17}], "agreement": {"margin": 0.05, "all methods": {"on_each_member's_sign": {"agree": 2, "disagree": 0}, "on_each_pair's_order": {"agree": 0, "disagree": 0, "too_close_to_tell": 1}}, "RPA against RPA+rSE": {"on_each_member's_sign": {"agree": 2, "disagree": 0}, "on_each_pair's_order": {"agree": 1, "disagree": 0}, "mean_difference": 0.075, "mean_absolute_difference_as_percent_of_the_mean_size": 33.3, "mean_absolute_difference_in_changes_between_members_as_percent_of_their_mean_size": 42.9}, "r²SCAN+rVV10 against RPA+rSE": {"on_each_member's_sign": {"agree": 2, "disagree": 0}, "on_each_pair's_order": {"agree": 1, "disagree": 0}, "mean_difference": -0.005, "mean_absolute_difference_as_percent_of_the_mean_size": 2.2, "mean_absolute_difference_in_changes_between_members_as_percent_of_their_mean_size": 14.3}, "rev-vdW-DF2 against RPA+rSE": {"on_each_member's_sign": {"agree": 2, "disagree": 0}, "on_each_pair's_order": {"agree": 1, "disagree": 0}, "mean_difference": 0.035, "mean_absolute_difference_as_percent_of_the_mean_size": 15.6, "mean_absolute_difference_in_changes_between_members_as_percent_of_their_mean_size": 14.3}, "RPBE-D3 against RPA+rSE": {"on_each_member's_sign": {"agree": 2, "disagree": 0}, "on_each_pair's_order": {"agree": 0, "disagree": 0, "too_close_to_tell": 1}, "mean_difference": 0.05, "mean_absolute_difference_as_percent_of_the_mean_size": 22.2, "mean_absolute_difference_in_changes_between_members_as_percent_of_their_mean_size": 142.9}, "HSE06-D3 against RPA+rSE": {"on_each_member's_sign": {"agree": 2, "disagree": 0}, "on_each_pair's_order": {"agree": 1, "disagree": 0}, "mean_difference": -0.04, "mean_absolute_difference_as_percent_of_the_mean_size": 17.8, "mean_absolute_difference_in_changes_between_members_as_percent_of_their_mean_size": 28.6}, "ωB97M-V against RPA+rSE": {"on_each_member's_sign": {"agree": 2, "disagree": 0}, "on_each_pair's_order": {"agree": 1, "disagree": 0}, "mean_difference": 0.005, "mean_absolute_difference_as_percent_of_the_mean_size": 6.7, "mean_absolute_difference_in_changes_between_members_as_percent_of_their_mean_size": 42.9}}}]}